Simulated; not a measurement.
{"formula": "ScNi5Sb", "space_group": "P4/mmm", "property": "orbital make-up of the electronic states", "method": {"name": "r²SCAN, with Löwdin's projections of the states", "program": "our DFT code", "known_error": "In our tests on 61 crystals, our DFT code and VASP agreed within 0.05 eV on a centre and 1 point on a share nine times in ten, but another choice of orbitals often changes a share by 10 to 60% of itself, and typically moves a centre by 0.1 eV, or by 0.3 for an early metal's d and 0.7 for a metal's p."}, "notes": ["Our DFT code projects the states on free atoms' orbitals, made orthogonal by Löwdin's method, and our own script averages over energy, so counts and shares are approximate.", "A shell's centre is the mean energy of the middle 80% of its filled states, over all its element's atoms, and its marks are the means around their 10% and 90% points. Its count includes its share of the bonds, so a formally empty shell has one too.", "Energies are from the Fermi level, and states are counted down to −12 eV, or −17 for Sc 3d, Sb 5s and Sb 5p. A shell may have gaps between its marks, so its centre is a mean and needn't be a level. Weight in a distant band can pull a mark far out, and the centre too.", "Densities of states are of both spins, and are converged to about 5%, except beside narrow peaks and in dips. Those at the Fermi level are averaged over about 0.1 eV, so beside a steep edge they take in its tail.", "The rest of the states lies in shells that aren't named, such as most elements' outer s, or in no orbital, as between the atoms. Most metals' empty p shells aren't projected on, so their neighbours' counts and shares take in part of that weight.", "The d shell of Sc is wide enough to take in part of the neighbours' states, so its weight in the filled states and at the Fermi level can be too high.", "These states are calculated without spin–orbit coupling, which would split Sb 5p."], "structure": {"cell": {"a": 3.694, "c": 7.072}, "sites": [["Sc", "1a", 0, 0, 0], ["Ni", "1c", 0.5, 0.5, 0], ["Ni", "4i", 0, 0.5, 0.2571], ["Sb", "1d", 0.5, 0.5, 0.5]], "relaxed_in": "r²SCAN", "starting_structure": "a guess, made by putting other elements into a known structure and scaling its cell"}, "values": {"filled_shells": {"Sc 3d": {"electrons_per_atom": 2.0, "centre_eV": -2.62, "lower_mark_eV": -4.3, "upper_mark_eV": -1.0}, "Ni 3d": {"electrons_per_atom": 8.9, "centre_eV": -1.94, "lower_mark_eV": -3.4, "upper_mark_eV": -0.9}, "Sb 5s": {"electrons_per_atom": 1.6, "centre_eV": -10.53, "lower_mark_eV": -11.8, "upper_mark_eV": -5.0}, "Sb 5p": {"electrons_per_atom": 3.7, "centre_eV": -4.4, "lower_mark_eV": -6.4, "upper_mark_eV": -1.5}}, "states_at_the_fermi_level_per_eV_per_atom": 0.18, "mean_states_per_eV_per_atom_in_ranges_from_the_fermi_level": {"−1.5 to 0 eV": 1.66, "−0.3 to 0 eV": 0.28, "0 to 0.3 eV": 0.33, "0 to 1.5 eV": 0.51}, "shares_at_the_fermi_level_percent": {"Ni 3d": 62, "Sb 5p": 18, "Sc 3d": 5, "Sb 5s": 1, "the rest": 14}, "states_at_the_fermi_level_per_eV_per_atom_of_its_element": {"Sc 3d": 0.063, "Ni 3d": 0.16, "Sb 5s": 0.014, "Sb 5p": 0.24}}, "ground_state": {"method": "r²SCAN", "program": "our DFT code", "energy_above_hull_meV_per_atom": 209, "magnetic_order": "none"}, "notes_on_the_results": {"notes": ["Within 1.5 eV of the Fermi level the density of states, per eV and atom and averaged over about 0.1 eV, is highest (3.40) at the lower end of that range. Within 1.5 eV of the Fermi level it is lowest (0.18) at the Fermi level."]}, "run_times": {"this_property": ["Our DFT code, r²SCAN single point with density of states (7 atoms, 500 k-points, 3,240-point k-mesh for the density of states): 47 s on 4 vCPUs (Intel Xeon)."]}}